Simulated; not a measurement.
{"formula": "Ba3Y2OsO9", "space_group": "P-3m1", "property": "magnetic ground state among collinear orders", "method": {"name": "r²SCAN", "program": "dft", "known_error": "On oxides and halides that come out as metals without a U in our tests, it told rightly whether a magnet has a net moment or is an antiferromagnet in 25 of 44, and gave moments to 32 of 38 that have no magnetic order. Its competing phases and elements may have used any of our builds. Put on one zero, their energies agreed within 0.13 meV per atom in nine of ten, but about one magnetic run in fifty ended in another state."}, "notes": ["The moments are spins alone, and a site's is that within a sphere whose radius is about 0.4 of its atom's shortest bond. That holds only a third to three quarters of a 4d or 5d ion's spin.", "A label such as O2 counts that element's sites, in the structure's order.", "The values with spin–orbit coupling rest on a further run, with no atom moved and the spins started along c. All the others leave it out.", "The polarisation is averaged over about 0.1 eV.", "Without a U, r²SCAN can turn an insulating oxide or halide with moments into a metal.", "The magnetic orders were compared without spin–orbit coupling, which is strong on Os, and can change which is lowest.", "r²SCAN can give a metal moments that are too large, or that the real one lacks, and can choose the wrong order."], "caution": "Some of these results are doubtful; see the notes after them.", "structure": {"cell": {"a": 6.025, "c": 7.345}, "sites": [["Ba", "1a", 0, 0, 0], ["Ba", "2d", "1/3", "2/3", 0.3153], ["Y", "2d", "1/3", "2/3", 0.8276], ["Os", "1b", 0, 0, 0.5], ["O", "3e", 0.5, 0, 0], ["O", "6i", 0.1516, 0.8484, 0.6489]], "relaxed_in": "r²SCAN", "starting_structure": "a guess, made by putting other elements into another crystal's structure, and relaxing or resizing it with learned potentials"}, "values": {"magnetic_order": "ferromagnetic", "kind_of_order_is_decided_in_this_method": false, "net_moment_μB_per_formula_unit": 2.0, "magnetisation_T": 0.1, "site_moments_μB": {"Os": 0.9, "O2": 0.07}, "spin_polarisation_at_fermi_level_percent": 100, "whole_band_gap_of_the_insulating_spin_eV": 1.71, "with_spin_orbit": {"sizes_of_spin_moments_μB": {"Os": 0.85}, "net_spin_moment_μB_per_formula_unit": 1.91}, "without_it_on_the_same_k_points": {"sizes_of_spin_moments_μB": {"Os": 0.9}, "net_spin_moment_μB_per_formula_unit": 2.0}, "list_of_orders": [{"order": "parallel spins", "energy_meV_per_magnetic_atom": 0}, {"order": "spins opposed in none of the Os–Os pairs at 6.02 Å and all at 7.35 Å", "energy_meV_per_magnetic_atom": 2.1}, {"order": "spins opposed in 1/3 of the Os–Os pairs at 6.02 Å and none at 7.35 Å", "energy_meV_per_magnetic_atom": 18.7}, {"order": "spins opposed in 2/3 of the Os–Os pairs at 6.02 Å and none at 7.35 Å", "energy_meV_per_magnetic_atom": 27}]}, "ground_state": {"method": "r²SCAN", "program": "dft", "energy_above_hull_meV_per_atom": 6}, "notes_on_the_results": {"notes": ["By their coarse meshes of k-points, the list's energies can be several meV off.", "The magnetic order is undecided, since the lowest states are too close to rank with confidence. One of them has opposed spins and no net moment, and the values are for another.", "This is the lowest state found from eight collinear starts. The list's distances and energies, per Os, are from rougher runs with fewer k-points, on the structure relaxed from parallel spins. With the full k-points, and relaxed only where that promised a gain, the best other state lies 2.6 meV per Os higher. The list leaves out further states, from +30 up.", "The Os ions lie on a symmetry axis and, by a rough count from the net moment, may have their d level partly filled. Uniform strains that split it led to no clearly lower state, but no run started from a Jahn–Teller distortion that alternates from ion to ion. So r²SCAN could have missed a gap that needs such a distortion, or an order of the orbitals or charges.", "The ground state's Fermi level lies about 0.5 eV above a gap of about 0.5 eV, with 2 electrons between them for every 15 atoms, and about 0.2 eV below a gap of about 0.5 eV, with 1 hole between them for every 15 atoms. It is a half-metal, with its gap in the minority spin.", "Spin–orbit coupling takes the ground state's density of states at the Fermi level from 0.38 to 0.25 per eV per atom."]}}